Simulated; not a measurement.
{"series": "Selective deposition: MoO₂Cl₂ [dichlorodioxomolybdenum] on a layer of BuSH [butanethiol] on each surface", "what_changes": "the surface", "about": "These values are gathered from the members' own records, and the series may have further members that aren't given here. A pair of members is compared in the methods that have both. The methods disagree on it if two put it in opposite orders, each by more than any stated margin, and it's otherwise too close to tell if one is within that margin. Signs are counted likewise. A percentage is null where the mean size is within the margin. Agreement between methods doesn't show that they're right.", "quantities": [{"quantity": "the whole precursor's adsorption energy on the full layer, in eV", "methods_and_checks": ["Plane-wave PAW DFT on slabs in the DFT code. Learned potentials proposed the structures, r²SCAN+rVV10 converged them, and any other method is a single point on those. Energies have no zero-point terms. Each member has the fastest of its searched reactions, by transition-state theory at 250 °C and 10 Pa, so the sort can change along the series. A product can fall back until its by-product leaves, or until a further step uses it up, which is assumed to take a second. An H atom that splits off an arriving molecule on a metal is assumed not to return. The layer is one packing in a small periodic cell, on an ideal slab, and a missing molecule repeats in every cell. A real layer has a range of gaps, and boundaries and dirt, and can spread aside to make room. A co-reactant can also change it, as by hydrolysing a silane's remaining ligands. So these numbers don't say whether a real film grows. No barrier in a layer has been checked against a measurement. Forty cases on layers were searched again, from another seed and with twice the effort. In r²SCAN+rVV10, 76 bound states moved by 0.06 eV on average (5% of the binding), and three were lower by 0.2 to 0.9 eV. 126 reactions' tops moved by 0.15 eV (13% of their mean distance from the gas's level): 12 were lower by 0.2 to 1.3 eV, and 14 higher by 0.2 to 1.0. So the fastest rate at 250 °C moved over a hundredfold on 17 of 75 faces. Both searches share their potentials and their rules for sites, and can miss the same path. These are calculated steps on ideal slabs, and no forecast of whether or where a film grows, even where the methods agree. A rule that we built on such steps called 22 of 50 published cases of selective deposition rightly (44%), where always saying “no selectivity” gets 25."], "members": [{"member": "Mo(110), with half a layer of O in threefold hollows (2×1)", "r²SCAN+rVV10": -0.73, "rev-vdW-DF2": -0.58, "optB88-vdW": -0.79}, {"member": "Ru(0001), with a quarter layer of O in hcp hollows (2×2)", "r²SCAN+rVV10": -0.61, "rev-vdW-DF2": -0.5, "optB88-vdW": -0.66}, {"member": "Si(100)-(2×1), with one NH₂ and one H on each dimer, and every NH₂ on the same side of the row", "r²SCAN+rVV10": -0.41, "rev-vdW-DF2": -0.34, "optB88-vdW": -0.51, "HSE06-D3(BJ)": -0.51}, {"member": "W(110), with half a layer of O in threefold hollows (2×1)", "r²SCAN+rVV10": -0.62, "rev-vdW-DF2": -0.52, "optB88-vdW": -0.69}, {"member": "aminated monoclinic HfO₂(001), with 3.8 bridging NH₂ and 3.8 bridging OH per nm²", "r²SCAN+rVV10": -0.37, "rev-vdW-DF2": -0.26, "optB88-vdW": -0.43, "HSE06-D3(BJ)": -0.43, "ωB97M-V": -0.4}, {"member": "amorphous HfO₂ with 6.7 F per nm²", "r²SCAN+rVV10": -0.98, "rev-vdW-DF2": -0.85, "optB88-vdW": -0.99, "HSE06-D3(BJ)": -1.19}, {"member": "amorphous HfO₂ with 6.7 OH per nm²", "r²SCAN+rVV10": -1.25, "rev-vdW-DF2": -1.05, "optB88-vdW": -1.24, "HSE06-D3(BJ)": -1.39}, {"member": "amorphous InGaZnO₄ with 6.9 OH per nm²", "r²SCAN+rVV10": -0.44, "rev-vdW-DF2": -0.36, "HSE06-D3(BJ)": -0.5}, {"member": "amorphous MoO₃ with 4.1 OH per nm² (a model of molybdenum's native oxide)", "r²SCAN+rVV10": -0.61, "rev-vdW-DF2": -0.51, "optB88-vdW": -0.77, "HSE06-D3(BJ)": -0.73}, {"member": "amorphous Ta₂O₅ with 4.7 OH per nm²", "r²SCAN+rVV10": -0.99, "rev-vdW-DF2": -0.74, "optB88-vdW": -0.92, "HSE06-D3(BJ)": -1.14, "ωB97M-V": -1.01}, {"member": "amorphous TiO₂ with 4.1 OH per nm²", "r²SCAN+rVV10": -1.31, "rev-vdW-DF2": -1.12, "optB88-vdW": -1.32, "HSE06-D3(BJ)": -1.48}, {"member": "amorphous WO₃ with 4.1 OH per nm² (a model of tungsten's native oxide)", "r²SCAN+rVV10": -0.8, "rev-vdW-DF2": -0.59, "optB88-vdW": -0.86, "HSE06-D3(BJ)": -0.88}, {"member": "bare Co(0001)", "r²SCAN+rVV10": -0.54, "rev-vdW-DF2": -0.45, "optB88-vdW": -0.58}, {"member": "bare Cu(110)", "r²SCAN+rVV10": -0.45, "rev-vdW-DF2": -0.38, "optB88-vdW": -0.5}, {"member": "bare Cu(111)", "rev-vdW-DF2": -0.5, "optB88-vdW": -0.64}, {"member": "bare Ir(111)", "r²SCAN+rVV10": -0.64, "rev-vdW-DF2": -0.51, "optB88-vdW": -0.7}, {"member": "bare NiSi(010), in the setting Pnma, whose b is the shortest axis", "r²SCAN+rVV10": -0.87, "rev-vdW-DF2": -0.72, "optB88-vdW": -0.99}, {"member": "bare Rh(111)", "r²SCAN+rVV10": -0.54, "rev-vdW-DF2": -0.42, "optB88-vdW": -0.58}, {"member": "bare Ru(0001)", "note": "It binds more strongly beyond a barrier to its entry.", "r²SCAN+rVV10": -0.64, "rev-vdW-DF2": -0.57, "optB88-vdW": -0.76}, {"member": "bare Ru(10-10)", "r²SCAN+rVV10": -0.48, "rev-vdW-DF2": -0.41, "optB88-vdW": -0.52}, {"member": "bare TiN(100)", "r²SCAN+rVV10": -0.38, "rev-vdW-DF2": -0.32, "optB88-vdW": -0.45}, {"member": "bare W(110)", "note": "It binds more strongly beyond a barrier to its entry. It's held by a transfer of charge, with no bond, and so this depends on its coverage.", "r²SCAN+rVV10": -0.74, "rev-vdW-DF2": -0.65, "optB88-vdW": -0.8}, {"member": "bare amorphous HfO₂", "r²SCAN+rVV10": -2.51, "rev-vdW-DF2": -2.09, "optB88-vdW": -2.28, "HSE06-D3(BJ)": -2.63}, {"member": "bare cubic TaN(100), distorted", "note": "Our TaN(100) has only three planes, which may be too few. ", "r²SCAN+rVV10": -0.4, "rev-vdW-DF2": -0.4, "optB88-vdW": -0.53}, {"member": "dried amorphous SiO₂, with strained, exposed Si and 1.4 free OH per nm²", "r²SCAN+rVV10": -0.74, "rev-vdW-DF2": -0.53, "optB88-vdW": -0.74, "HSE06-D3(BJ)": -0.81, "ωB97M-V": -0.74}, {"member": "hydroxylated hexagonal La₂O₃(0001), with 10.0 OH per nm²", "r²SCAN+rVV10": -0.32, "rev-vdW-DF2": -0.24, "optB88-vdW": -0.38, "HSE06-D3(BJ)": -0.35}, {"member": "hydroxylated monoclinic HfO₂(-111), with 2.3 terminal OH and 2.3 bridging OH per nm²", "r²SCAN+rVV10": -1.24, "rev-vdW-DF2": -0.92, "optB88-vdW": -1.13, "HSE06-D3(BJ)": -1.46, "ωB97M-V": -1.26}, {"member": "hydroxylated monoclinic ZrO₂(-111), with 4.5 bridging OH per nm²", "r²SCAN+rVV10": -2.13, "rev-vdW-DF2": -1.84, "optB88-vdW": -2.03, "HSE06-D3(BJ)": -2.33, "ωB97M-V": -2.18}, {"member": "hydroxylated wurtzite ZnO(0001), with 5.6 bridging OH per nm²", "r²SCAN+rVV10": -0.33, "rev-vdW-DF2": -0.24, "optB88-vdW": -0.39, "HSE06-D3(BJ)": -0.37}]}, {"quantity": "the energy of the fastest reaction's top on the full layer, from the reactants, in eV"}, {"quantity": "the whole precursor's adsorption energy on the layer with one molecule missing, in eV", "methods_and_checks": ["Plane-wave PAW DFT on slabs in the DFT code. Learned potentials proposed the structures, r²SCAN+rVV10 converged them, and any other method is a single point on those. Energies have no zero-point terms. Each member has the fastest of its searched reactions, by transition-state theory at 250 °C and 10 Pa, so the sort can change along the series. A product can fall back until its by-product leaves, or until a further step uses it up, which is assumed to take a second. An H atom that splits off an arriving molecule on a metal is assumed not to return. The layer is one packing in a small periodic cell, on an ideal slab, and a missing molecule repeats in every cell. A real layer has a range of gaps, and boundaries and dirt, and can spread aside to make room. A co-reactant can also change it, as by hydrolysing a silane's remaining ligands. So these numbers don't say whether a real film grows. No barrier in a layer has been checked against a measurement. Forty cases on layers were searched again, from another seed and with twice the effort. In r²SCAN+rVV10, 76 bound states moved by 0.06 eV on average (5% of the binding), and three were lower by 0.2 to 0.9 eV. 126 reactions' tops moved by 0.15 eV (13% of their mean distance from the gas's level): 12 were lower by 0.2 to 1.3 eV, and 14 higher by 0.2 to 1.0. So the fastest rate at 250 °C moved over a hundredfold on 17 of 75 faces. Both searches share their potentials and their rules for sites, and can miss the same path. These are calculated steps on ideal slabs, and no forecast of whether or where a film grows, even where the methods agree. A rule that we built on such steps called 22 of 50 published cases of selective deposition rightly (44%), where always saying “no selectivity” gets 25."], "members": [{"member": "Mo(110), with half a layer of O in threefold hollows (2×1)", "r²SCAN+rVV10": -0.67, "rev-vdW-DF2": -0.56, "optB88-vdW": -0.74}, {"member": "Ru(0001), with a quarter layer of O in hcp hollows (2×2)", "note": "It binds more strongly beyond a barrier to its entry.", "r²SCAN+rVV10": -0.64, "rev-vdW-DF2": -0.49, "optB88-vdW": -0.65}, {"member": "Si(100)-(2×1), with one NH₂ and one H on each dimer, and every NH₂ on the same side of the row", "r²SCAN+rVV10": -1.17, "rev-vdW-DF2": -1.05, "optB88-vdW": -1.26, "HSE06-D3(BJ)": -1.33}, {"member": "W(110), with half a layer of O in threefold hollows (2×1)", "note": "It binds more strongly beyond a barrier to its entry. It's held by a transfer of charge, with no bond, and so this depends on its coverage.", "r²SCAN+rVV10": -0.78, "rev-vdW-DF2": -0.6, "optB88-vdW": -0.8}, {"member": "aminated monoclinic HfO₂(001), with 3.8 bridging NH₂ and 3.8 bridging OH per nm²", "r²SCAN+rVV10": -1.63, "rev-vdW-DF2": -1.32, "optB88-vdW": -1.54, "HSE06-D3(BJ)": -1.9, "ωB97M-V": -1.75}, {"member": "amorphous HfO₂ with 6.7 F per nm²", "r²SCAN+rVV10": -1.13, "rev-vdW-DF2": -0.82, "HSE06-D3(BJ)": -1.12}, {"member": "amorphous HfO₂ with 6.7 OH per nm²", "r²SCAN+rVV10": -1.19, "rev-vdW-DF2": -0.99, "optB88-vdW": -1.2, "HSE06-D3(BJ)": -1.35, "ωB97M-V": -1.25}, {"member": "amorphous InGaZnO₄ with 6.9 OH per nm²", "r²SCAN+rVV10": -0.7, "rev-vdW-DF2": -0.42, "optB88-vdW": -0.65, "HSE06-D3(BJ)": -0.79}, {"member": "amorphous MoO₃ with 4.1 OH per nm² (a model of molybdenum's native oxide)", "r²SCAN+rVV10": -1.0, "rev-vdW-DF2": -0.82, "optB88-vdW": -1.07, "HSE06-D3(BJ)": -1.04}, {"member": "amorphous Ta₂O₅ with 4.7 OH per nm²", "r²SCAN+rVV10": -0.98, "rev-vdW-DF2": -0.72, "optB88-vdW": -0.99, "HSE06-D3(BJ)": -1.12}, {"member": "amorphous TiO₂ with 4.1 OH per nm²", "r²SCAN+rVV10": -1.53, "rev-vdW-DF2": -1.26, "optB88-vdW": -1.46, "HSE06-D3(BJ)": -1.5, "ωB97M-V": -1.52}, {"member": "amorphous WO₃ with 4.1 OH per nm² (a model of tungsten's native oxide)", "r²SCAN+rVV10": -0.89, "rev-vdW-DF2": -0.74, "optB88-vdW": -1.01, "HSE06-D3(BJ)": -1.04, "ωB97M-V": -0.89}, {"member": "bare Co(0001)", "r²SCAN+rVV10": -2.11, "rev-vdW-DF2": -1.71, "optB88-vdW": -1.83}, {"member": "bare Cu(111)", "r²SCAN+rVV10": -1.29, "rev-vdW-DF2": -0.79, "optB88-vdW": -0.95}, {"member": "bare Ir(111)", "note": "It's held by a transfer of charge, with no bond, and so this depends on its coverage.", "r²SCAN+rVV10": -1.1, "rev-vdW-DF2": -0.81, "optB88-vdW": -1.11}, {"member": "bare Mo(110)", "note": "It binds more strongly beyond a barrier to its entry. It's held by a transfer of charge, with no bond, and so this depends on its coverage.", "r²SCAN+rVV10": -1.08, "rev-vdW-DF2": -0.75, "optB88-vdW": -0.92}, {"member": "bare NiSi(010), in the setting Pnma, whose b is the shortest axis", "r²SCAN+rVV10": -0.69, "rev-vdW-DF2": -0.58, "optB88-vdW": -0.74}, {"member": "bare Rh(111)", "r²SCAN+rVV10": -0.7, "rev-vdW-DF2": -0.62, "optB88-vdW": -0.81}, {"member": "bare Ru(0001)", "note": "It binds more strongly beyond a barrier to its entry. It's held by a transfer of charge, with no bond, and so this depends on its coverage.", "r²SCAN+rVV10": -0.99, "rev-vdW-DF2": -0.82, "optB88-vdW": -1.06}, {"member": "bare Ru(10-10)", "note": "It binds more strongly beyond a barrier to its entry.", "r²SCAN+rVV10": -0.72, "rev-vdW-DF2": -0.63, "optB88-vdW": -0.81}, {"member": "bare W(110)", "note": "It binds more strongly beyond a barrier to its entry. It's held by a transfer of charge, with no bond, and so this depends on its coverage.", "r²SCAN+rVV10": -1.06, "rev-vdW-DF2": -0.84, "optB88-vdW": -1.07}, {"member": "hydroxylated hexagonal La₂O₃(0001), with 10.0 OH per nm²", "r²SCAN+rVV10": -0.52, "rev-vdW-DF2": -0.49, "optB88-vdW": -0.71, "HSE06-D3(BJ)": -0.65}, {"member": "hydroxylated monoclinic HfO₂(-111), with 2.3 terminal OH and 2.3 bridging OH per nm²", "r²SCAN+rVV10": -2.0, "rev-vdW-DF2": -1.67, "optB88-vdW": -1.86, "HSE06-D3(BJ)": -2.21}, {"member": "hydroxylated monoclinic ZrO₂(-111), with 4.5 bridging OH per nm²", "r²SCAN+rVV10": -2.38, "rev-vdW-DF2": -1.99, "optB88-vdW": -2.16, "HSE06-D3(BJ)": -2.61, "ωB97M-V": -2.54}, {"member": "hydroxylated wurtzite ZnO(0001), with 5.6 bridging OH per nm²", "note": "It binds more strongly beyond a barrier to its entry.", "r²SCAN+rVV10": -0.41, "rev-vdW-DF2": -0.31, "optB88-vdW": -0.5, "HSE06-D3(BJ)": -0.47}]}, {"quantity": "the energy of the fastest reaction's top on the layer with one molecule missing, from the reactants, in eV"}]}